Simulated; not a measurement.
{"formula": "Ba4CdRu3O12", "space_group": "C2/m", "property": "effective masses", "method": {"name": "r²SCAN without spin–orbit coupling or phonons, as the bare bands' conductivity masses, averaged over each edge's carriers at 300 K", "program": "The DFT code and BoltzTraP2 26.3.1"}, "notes": ["A carrier's mass is the harmonic mean over directions.", "The distance to the next band is the least at one k-point, among the states within 0.1 eV of the edge.", "A density-of-states mass is that of one band with both spins which would hold as many carriers.", "The moments are held in their order, which a real crystal may have lost at 300 K. Another order, even of nearly the same energy, can halve or double a heavy mass.", "Values are capped at 50 mₑ. A heavier mass is only rough, and the interpolation's noise can make it far too light.", "Coordinates of k are in the reciprocal axes of the conventional cell.", "The remaining notes are on the crystal's structure and ground state.", "r²SCAN can choose the wrong magnetic order, or give one to a crystal that really has none."], "caution": "Some of these results are doubtful; see the notes after them.", "values": {"electron_mass_mₑ": 16, "electron_masses_by_direction_mₑ": {"along b": 12, "at 2° from a": 13, "at 2° from the normal to the ab plane": 35}, "electron_density_of_states_mass_mₑ": 7.4, "effective_density_of_conduction_states_at_300_K_per_cm3": 5.1e+20, "conduction_bottom_at": "zone-boundary point k = (1, 0, −0.5)", "distance_to_the_next_conduction_band_of_its_spin_eV": 0.04, "distance_to_the_conduction_bottom_of_the_other_spin_eV": 0.29, "hole_mass_mₑ": 10, "hole_masses_by_direction_mₑ": {"along c": 4.7, "along b": 16, "normal to the bc plane": "over 50"}, "hole_density_of_states_mass_mₑ": 11, "effective_density_of_valence_states_at_300_K_per_cm3": 8.7e+20, "valence_top_at": "near k = (0, 0.44, 0)", "distance_to_the_next_valence_band_of_its_spin_eV": 0.34, "distance_to_the_valence_top_of_the_other_spin_eV": 0.02}, "structure": {"cell": {"a": 10.226, "b": 5.876, "c": 10.41, "beta": 111.33}, "sites": [["Ba", "4i", 0.1295, 0, 0.3852], ["Ba", "4i", 0.2809, 0, 0.86], ["Cd", "2a", 0, 0, 0], ["Ru", "2d", 0, 0.5, 0.5], ["Ru", "4i", 0.4236, 0, 0.236], ["O", "4i", 0.2359, 0, 0.1111], ["O", "4i", 0.3782, 0, 0.6103], ["O", "8j", 0.0183, 0.2624, 0.8534], ["O", "8j", 0.1169, 0.2695, 0.6324]], "relaxed_in": "r²SCAN", "starting_structure": "a guess, made by putting other elements into another crystal's structure, and relaxing or resizing it with learned potentials"}, "ground_state": {"method": "r²SCAN", "program": "dft", "energy_above_hull_meV_per_atom": 10, "magnetic_order": "ferrimagnetic", "kind_of_order_is_decided_in_this_method": false}, "notes_on_the_results": {"notes": ["Holes, whose edge lies at a point near k = (0, 0.44, 0): 4.68 mₑ along c, 15.6 along b and 66 normal to the bc plane, with a harmonic mean of 10.2. Their density-of-states mass, that of one band with both spins which would hold as many carriers as all their valleys do, is 10.7 mₑ. At the edge's own wavevector, the next band of its spin lies 0.49 eV lower. Among the states within 0.1 eV of the edge, that vertical distance falls to about 0.34 eV. The other spin's edge lies about 0.02 eV lower.", "HSE06 puts the valence top near k = (0, 0.5, 0.5), so the holes' masses may differ from these.", "The gap of these bands, 0.62 eV, is well under HSE06's, 1.75, so their edges may be other states than the real ones, or have other shapes.", "The remaining notes are on the crystal's structure and ground state.", "The magnetic order is undecided, since most of the net moment is that of Ru spins, alone or in chains or layers, on which the other spins' couplings largely cancel, and no order was obtained that differs only in that these alternate.", "In its magnetic order, a distortion shifts atoms by up to 0.03 Å, which is averaged out in the structure that is given.", "Without a U, the gap in r²SCAN of a compound with moments on an open d shell can be several times too narrow.", "The ground state leaves out spin–orbit coupling, which is strong on Ru, and can change or remove the moments, and with them the order and any gap."], "on_the_method": {"known_error": "We have no test on magnets or on bands as narrow as its electrons' and holes', whose masses depend strongly on the functional, and whose real carriers often hop as small polarons."}}, "run_times": {"this_property": ["r²SCAN single point with band energies, 4 runs (20 atoms, 147 k-points, spin-polarised): from 64 s (bands at 57 k-points) to 4.2 min (bands at 320 k-points) on 16 vCPUs (Intel Xeon), summing to 11 min.", "BoltzTraP2, band interpolation and Boltzmann transport (20 atoms, 8 bands, 323 irreducible k-points): 4 s on 4 vCPUs (AMD EPYC).", "Together these used 3.0 vCPU-hours."]}}